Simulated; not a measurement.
{"series": "The size of an interstitial Ni in crystals with a gap, at the charge 0", "what_changes": "the host", "about": "These values are gathered from the members' own records, and the series may have further members that aren't given here. A pair of members is compared in the methods that have both. The methods disagree on it if two put it in opposite orders, each by more than any stated margin, and it's otherwise too close to tell if one is within that margin. Signs are counted likewise. A percentage is null where the mean size is within the margin. Agreement between methods doesn't show that they're right.", "quantities": [{"quantity": "the relaxation volume, in Å³", "methods_and_checks": ["Plane-wave PAW DFT, from supercells' stresses, with each method on its own lattice. Against measurements, and as a share of their mean size, HSE06 missed the volumes of 12 dopants in Si, Ge, GaAs and diamond by 20% on average, the pressure shifts of 16 levels in Si, Ge, GaAs and InP by 19%, and the traceless dipoles of 6 defects in Si and diamond by 26%, with every clear sign right. Most of those levels' shifts are largely the band's own. No other host was checked, and so no oxide or nitride."], "members": [{"member": "4H-SiC", "HSE06": 8.3, "DD-r²SCAN": 8.2, "r²SCAN": 8.5}, {"member": "SiGe ordered as zinc blende", "HSE06": 5.4, "DD-r²SCAN": 5.5, "r²SCAN": 5.7}, {"member": "germanium", "note": "This volume may depend on the supercell."}, {"member": "monoclinic HfO2", "HSE06": 4.7, "DD-r²SCAN": 5.0, "r²SCAN": 5.3}, {"member": "silicon", "HSE06": 4.7, "DD-r²SCAN": 4.4, "r²SCAN": 4.3}, {"member": "wurtzite GaN", "HSE06": 12.9, "DD-r²SCAN": 12.7, "r²SCAN": 13.3}, {"member": "zinc-blende GaAs", "DD-r²SCAN": 7.0, "r²SCAN": 7.4}, {"member": "α-Al2O3", "HSE06": 12.0, "DD-r²SCAN": 11.3, "r²SCAN": 12.6}]}]}